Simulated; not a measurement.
{"property": "ideal shear strength", "host": "CdSe", "host_structure": "wurtzite", "load": "shear on (0 0 0 1) along [1 -1 0 0]", "series": ["Ideal strengths of wurtzite CdSe", "The ideal strength of wurtzite crystals in shear on (0 0 0 1) along [1 -1 0 0]"], "definition": "The crystal's (0 0 0 1) planes, whose normal is z, are sheared evenly towards [1 -1 0 0], which is x, with its atoms and the other five stresses relaxed. The ideal strength is the first peak of the true stress against the engineering strain, along a path that keeps the cell's periodicity and the symmetry that the load leaves. It is an upper bound for a crystal with no defects, and real ones usually fail far below it.", "method": "r²SCAN, PBEsol and RPBE each relaxed the crystal and followed its own path, in VASP 6.6.1 (a patched build), in a cell of 4 atoms with 1,152 k-points and Gaussian smearing of 0.1 eV. All values are from plane waves to 600 eV and the PAW datasets Cd_GW and Se_GW. Stresses were corrected for the basis's Pulay stress. An optimiser of ours relaxed whatever the load's symmetry leaves free, until what was left should change the stress by about 1% or 0.02 GPa, though a point, even the peak, can be some 6% high where the crystal is about to give way. The highest point was then nudged, within that symmetry, and relaxed again more tightly. A fall of under 2% or 0.03 GPa isn't counted as a peak. The peak is the highest calculated point, so its strain can be off by half a step, and its stress can be about 2% low. HSE06 is a single point at r²SCAN's peak, on 81 k-points. Its stress is the slope of its energy along that path, with r²SCAN's change to the finer mesh added, so it only estimates its own peak. The runs had no spin. r²SCAN's path was tested near its highest stress, and further back if it was unstable there. The test took the phonons by finite displacements (Phonopy), at the 8 wavevectors of a supercell of 32 atoms with 20 k-points, and long waves in every direction from the elastic constants under that stress. It misses instabilities at other wavevectors, and any that has healed by that strain. Wavevectors are in the conventional cell's reciprocal vectors. Gaps are those on the k-mesh. There is no spin–orbit coupling, zero-point motion or temperature.", "known_errors": "On the cases calculated so far, the main method missed its check against published measurements, most of them taken from abstracts or at second hand: a crystal's lowest limit in shear differed from the stress at an indenter's first pop-in by 38% (1.9 GPa) at the median of 22 crystals, and was the higher in 12, and the order was right in 83% of the pairs whose measurements differ by over 30%. In a sample of cases, a finer k-mesh with less smearing moved most peaks by under 1%, but several metals' by up to 7%. Where a curve pauses, the mesh can also decide whether that pause counts as the first peak, and so change the value severalfold. Single points in a second code, our DFT code, on the same structures gave most peak stresses within 2%, and all over 1 GPa within 6%. Where PBEsol's peak was estimated in the same way as HSE06's, as a test, it missed that functional's own by 1% at the median, but by over 10% in a few cases.", "peak_stress_GPa": {"r2SCAN": 2.28, "PBEsol": 2.13, "RPBE": 2.62, "HSE06": 2.75}, "agreement": "The methods span 0.62 GPa, or 25% of their mean size.", "strain_at_the_peak_percent": {"r2SCAN": 28.0, "PBEsol": 24.5, "RPBE": 31.5}, "how_the_path_ends": {"r2SCAN, PBEsol and RPBE": "The stress passes through a smooth peak."}, "earlier_instability": "In r²SCAN no tested phonon or long wave is clearly unstable at a strain of 24.5%, where the stress is 97% of its highest.", "peak_stress_over_modulus_under_this_load_r2SCAN": 0.177, "unstrained_crystal": {"space_group": "P6_3mc (186)", "conventional_cell_to_which_the_indices_refer": {"r2SCAN": {"a_ang": 4.337, "c_ang": 7.075, "gamma": 120.0}, "PBEsol": {"a_ang": 4.302, "c_ang": 7.023, "gamma": 120.0}, "RPBE": {"a_ang": 4.446, "c_ang": 7.255, "gamma": 120.0}}, "modulus_under_this_load_from_the_elastic_constants_r2SCAN_GPa": 12.9, "the_same_from_a_parabola_through_the_path's_first_three_points_r2SCAN_GPa": 13.0, "structure_r2SCAN": {"cell_ang": [[3.756, 2.169, 0.0], [-3.756, 2.169, 0.0], [0.0, 0.0, 7.075]], "atoms_ang": ["Cd -1.252 2.169 0.004", "Cd 1.252 2.169 3.541", "Se -1.252 2.169 2.663", "Se 1.252 2.169 6.201"]}}, "path_r2SCAN": {"columns": ["strain_percent", "stress_GPa", "energy_meV_per_atom", "volume_change_percent", "strain_along_z_percent", "the_Cd–Se_bond_that_stretches_most_ang", "gap_eV"], "rows": ["0.0 | 0.0 | 0.0 | 0.0 | 0.0 | 2.659 | 1.09", "1.4 | 0.18 | 0.2 | 0.0 | 0.0 | 2.659 | 1.08", "3.5 | 0.45 | 1.4 | -0.1 | 0.0 | 2.66 | 1.04", "7.0 | 0.88 | 5.6 | -0.2 | 0.0 | 2.663 | 0.98", "10.5 | 1.28 | 12.5 | -0.5 | 0.0 | 2.668 | 0.91", "14.0 | 1.62 | 21.8 | -0.9 | 0.0 | 2.677 | 0.85", "17.5 | 1.9 | 33.2 | -1.5 | -0.2 | 2.688 | 0.81", "21.0 | 2.1 | 46.3 | -2.3 | -0.5 | 2.704 | 0.77", "24.5 | 2.22 | 60.4 | -3.3 | -0.9 | 2.726 | 0.74", "28.0 | 2.28 | 75.0 | -4.5 | -1.3 | 2.756 | 0.72", "31.5 | 2.23 | 89.2 | -5.7 | -1.7 | 2.801 | 0.7", "35.0 | 1.94 | 101.5 | -6.9 | -2.1 | 2.897 | 0.67"]}, "tests_of_stability_r2SCAN": {"columns": ["strain_percent", "lowest_phonon", "stiffness_of_the_softest_long_wave_GPa"], "rows": ["24.5 | 0.43 THz at q = (0, 0, 0.5) | 2.2"]}, "path_PBEsol_strain_percent_and_stress_GPa": "0.0 0.0; 1.4 0.18; 3.5 0.45; 7.0 0.88; 10.5 1.28; 14.0 1.62; 17.5 1.89; 21.0 2.07; 24.5 2.13; 28.0 2.09; 31.5 1.94", "path_RPBE_strain_percent_and_stress_GPa": "0.0 0.0; 1.4 0.18; 3.5 0.44; 7.0 0.87; 10.5 1.27; 14.0 1.64; 17.5 1.96; 21.0 2.23; 24.5 2.43; 28.0 2.57; 31.5 2.62; 33.2 2.59; 35.0 2.48", "at_the_highest_stress_r2SCAN": {"space_group": "Cm (8)", "stresses_xx_yy_zz_yz_xz_xy_GPa_tension_positive": [-0.01, 0.02, -0.01, 0.0, 2.28, 0.0], "bonds_in_the_cell_with_their_lengths_unstrained_and_here_ang": ["1 Cd–Se: 2.66 to 2.76", "1 Cd–Se: 2.65 to 2.69", "2 Cd–Se: 2.65 to 2.68", "1 Cd–Se: 2.65 to 2.67", "1 Cd–Se: 2.66 to 2.66", "2 Cd–Se: 2.65 to 2.63"], "structure": {"cell_ang": [[3.564, 2.212, 0.0], [-3.564, 2.212, 0.0], [1.981, 0.0, 6.983]], "atoms_ang": ["Cd -1.150 2.212 0.032", "Cd 1.921 2.212 3.595", "Se -0.588 2.212 2.635", "Se 3.292 2.212 5.986"]}}, "gaps_there_on_HSE06's_mesh_eV": {"HSE06": 1.08, "r2SCAN": 0.72}, "run_times": ["r²SCAN relaxation of the crystal, in VASP (4 atoms): 468 s on 16 vCPUs (AMD EPYC).", "r²SCAN relaxations along the path, in VASP, 2 runs (4 atoms): 1,182 to 1,308 s each on 16 vCPUs (AMD EPYC).", "HSE06 single point at the peak, in VASP (4 atoms): 502 s on 32 vCPUs (AMD EPYC).", "r²SCAN single point at the peak, in VASP (4 atoms): 31 s on 16 vCPUs (AMD EPYC).", "r²SCAN phonons and stiffness of the unstrained crystal, in VASP (32 atoms): 1,950 s on 32 vCPUs (Intel Xeon).", "r²SCAN phonons and stiffness of the strained crystal, in VASP (32 atoms): 6,098 s on 32 vCPUs (AMD EPYC).", "PBEsol relaxation of the crystal, in VASP (4 atoms): 49 s on 16 vCPUs (AMD EPYC).", "PBEsol relaxations along the path, in VASP (4 atoms): 889 s on 16 vCPUs (AMD EPYC).", "RPBE relaxation of the crystal, in VASP (4 atoms): 102 s on 16 vCPUs (Intel Xeon).", "RPBE relaxations along the path, in VASP (4 atoms): 975 s on 16 vCPUs (AMD EPYC)."]}